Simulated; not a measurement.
{"property": "local vibrational modes of a defect", "host": "β-Si₃N₄", "formula": "Si3N4", "defect": "P on a site of N", "symbol": "P_N", "charge": "+2", "space_group_of_the_host": "P6_3/m", "series": ["Local modes of an atom on a site of N in β-Si₃N₄", "Local modes of P_N in β-Si₃N₄, by charge", "Local modes of P_N(+2) across hosts"], "method": "Every value is calculated by DFT, and not measured, in the plane-wave PAW program VASP 6.6.1, and is in the meta-GGA r²SCAN unless it's under another method's name. The cell has 84 sites, on the lattice of r²SCAN in our DFT code, with one mean-value k-point, a cutoff of 500 eV and the PAW files N_GW_new, P_GW and Si. Its charge has a uniform background, and its forces no correction for that. Each run began with a rough one in PBEsol, from neutral atoms, whose mismatch in charge can set off a BRMIX warning there. The form and spin that it starts from were the lowest at this charge in HSE06, in a search of many sites, shapes and spins in our DFT code, in which this charge is stable for some Fermi levels. That leaves out states whose carrier spreads into the host's bands. Such a search misses a lower form in about 4% of cases. r²SCAN relaxed that start, and moved the light atom (P#1) by ±0.02 Å along three axes. The other force constants began as the perfect supercell's in r²SCAN, with guessed springs for new bonds. Those that a local mode needs were then calculated, by further moves along it, until at least 95% of it lay along calculated moves. That analysis is by our own code. To compare methods, the screened hybrid HSE06 and the GGAs PBEsol and RPBE were each set to relax the defect in that cell, and to move one light atom there along its stiffest axis. All keep that one lattice. Each method's own would change its values. There is no dispersion term, spin–orbit coupling, temperature or zero-point expansion of the lattice.", "lab_check": "For modes of heavier atoms, r²SCAN passed a check against 45 measured lines in semiconductors, with none in an oxide. It found no mode for one. Its harmonic values of the rest were 2.0% off on average and 9% at worst, and its changes between defects in one host were 8% off, with the right sign in 269 of the 270 that were over 3%. HSE06 was about 2% off, and PBEsol and RPBE 3 to 4% too low. Over both H and heavier atoms, 45 isotope shifts were 4.6% off. Most of the measured lines were read in abstracts, reviews and tables, and no mode in a gap of the host's bands was among them.", "known_error": "In 95 defects in oxides, nitrides and other crystals with wide gaps, a cell of about twice this size changed local modes by 0.5% on average and 2.6% at most, but for one that relaxed otherwise. A 2×2×2 k-mesh changed those of about 120 defects by 0.2% on average and 3% at most. Harder PAW files at 950 eV changed 115 defects' modes by 0.5% on average and 7% at most. Moving every atom changed three defects' by at most 0.2%. A mode near a band's edge can count as local in one cell and not in another, and one can be missed if it's weakly localised, above all in a gap, or if it lies mostly on a displaced neighbour. Under 1,000 cm⁻¹ HSE06's values, which come from its forces, are now and then rough. ", "definitions": "A local mode here lies outside the perfect crystal's phonon bands (over 1% above their top, or in a gap and 2.5% clear of them), and has at least 30% of its kinetic energy on the light atoms and their neighbours. The defect's other atoms may have modes of their own, which are given apart, and only where they were calculated and lie over 2% above the bands. The point group is that of the atoms within about 3 Å of the defect, to 0.05 Å. Modes that it makes degenerate are given as one, at their mean, since the cell's shape and its k-points can split them, and can lower the point group too. Wavenumbers are harmonic unless they're called anharmonic, and are for each element's commonest isotope. Whether a mode shows in infrared absorption or Raman scattering isn't calculated. A light atom's force constants and own wavenumbers are with every other atom held, along its three principal axes, and aren't lines of a spectrum. Its quartiles are those of the wavenumbers among which its kinetic energy along that axis is shared once all atoms move. Inside the host's bands these are rough, since they rest mostly on the perfect crystal's force constants, and are no sharp lines. A small v is a vacancy.", "structure_in_r²SCAN": {"shape": "One P lies 0.54 Å from a 3-fold site of N, with 1 N at 1.85 Å and 3 Si at 2.19 Å.", "point_group": "C3", "atoms_Å": {"P#1": "0.000 0.000 0.000", "N#2": "-0.001 -0.001 1.849", "Si#3": "1.934 0.883 -0.520", "Si#4": "-0.203 -2.116 -0.520", "Si#5": "-1.732 1.233 -0.520"}, "largest_force_left_eV/Å": 0.005}, "electrons_in_r²SCAN": {"net_spin_μB": 0, "least_gap_within_one_spin_at_the_k_point_eV": 3.52, "energies_of_other_net_spins_above_it_unrelaxed_eV": {"2 μB": 3.66}}, "top_of_the_host's_phonon_bands_in_r²SCAN": "1121 cm⁻¹, from the force constants of a perfect cell of 168 sites. Those lack the long-range field of the longest longitudinal optical waves, which may lie higher, or in a gap. Without that field a gap among the optical bands can also close, and a mode in it then isn't listed.", "local_modes": "In r²SCAN none was found about P#1, whose motion is shared among the host's own modes, or only weakly localised.", "light_atoms_in_r²SCAN": [{"atom": "P#1", "neighbours_Å": {"N#2": 1.849, "Si#3": 2.188, "Si#5": 2.189, "Si#4": 2.189}, "principal_axes": [{"axis": "0.99 0.17 0.00", "force_constant_eV/Å²": 29.3, "own_wavenumber_cm⁻¹": 508, "quartiles_cm⁻¹": [320, 540, 610]}, {"axis": "-0.17 0.99 0.00", "force_constant_eV/Å²": 29.3, "own_wavenumber_cm⁻¹": 507, "quartiles_cm⁻¹": [320, 540, 610]}, {"axis": "0.00 0.00 1.00", "force_constant_eV/Å²": 17.2, "own_wavenumber_cm⁻¹": 388, "quartiles_cm⁻¹": [230, 330, 430]}]}], "own_wavenumber_of_P#1_along_its_stiffest_axis": {"by_method_cm⁻¹": {"r²SCAN": 508, "HSE06": 508, "PBEsol": 495, "RPBE": 500}, "methods'_range_as_%_of_their_mean": 2.7}, "bonds_by_method_Å": {"P#1–N#2": {"r²SCAN": 1.849, "HSE06": 1.834, "PBEsol": 1.846, "RPBE": 1.859}}, "host_crystal": {"primitive_cell_Å": ["0.0000 0.0000 -2.9061", "3.8027 -6.5865 0.0000", "-7.6055 0.0000 0.0000"], "supercell_matrices": {"84 sites": [[2, 1, 0], [2, -1, -1], [-2, 0, -1]]}}, "run_times": ["r²SCAN relaxation, force constants and local modes, in VASP, in the small cell (84 atoms): 818 s on 16 vCPUs (AMD EPYC).", "HSE06 relaxation and displacements, in VASP, in the small cell (84 atoms): 901 s on 16 vCPUs (AMD EPYC).", "PBEsol relaxation and displacements, in VASP, in the small cell (84 atoms): 133 s on 16 vCPUs (AMD EPYC).", "RPBE relaxation and displacements, in VASP, in the small cell (84 atoms): 150 s on 16 vCPUs (AMD EPYC).", "r²SCAN single point at another spin, in VASP, in the small cell (84 atoms): 101 s on 16 vCPUs (AMD EPYC)."]}